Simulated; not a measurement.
{"material": "P2₁/m Bi₂In₄S₉(101) on R-3m KTbS₂(0001)", "family": "junctions of semiconductors and insulators", "design": {"substrate": "KTbS2", "film": "Bi2In4S9", "fit": 1}, "method": "One abrupt interface between two stoichiometric slabs in vacuum, at 0 K, with the film strained to the substrate. Indices are on the axes of each space group's standard setting. Each crystal was relaxed beforehand in r²SCAN+rVV10 in VASP. The learned potential PET-MAD ranked its faces and endings, and with D3 chose the arrangement, and but for magnetic metals and some other magnets set the film's thinning and inner displacements and each slab's far face, which DFT holds as they are. r²SCAN+rVV10 in our DFT code (PAW, 480 eV, dipole correction) relaxed up to 6 Å on each side of the interface, and the same atoms of each slab alone, for up to three pairs of endings. The values are those of the pair with the highest work of separation less the cost of its two cuts, which is the potential's less what the bare slabs gain in DFT. Band edges are those of the unstrained bulk crystals in HSE06, plus any spin–orbit shift from r²SCAN in VASP, lined up by the atoms' potentials in each slab's middle, and followed to the interface along any field there.", "check_against_measurements": {"summary": "The valence offsets were compared with published measurements on 103 pairs, whatever face was measured, and the conduction offsets on 40, many of them derived from measured gaps. They were 0.91 and 0.93 eV off (root mean square). Half of the valence offsets were within 0.38 eV, but 19 missed by over 1 eV, and the worst by 3.9 eV. Sorted afterwards, those with a face that is said to be made neutral by a partly filled plane, or with a warning of a field, did no better than predicting no change, and those with a gap of over 6 eV were about 1.2 eV off. The work and the dipole are unchecked. About a fifth of the library was added after this comparison: most of its magnets, ordered alloys and semimetals, every crystal of over 24 atoms, and those with Pr, Nd or a noble gas.", "properties": {"valence offset": {"bar": "missed, with a mean error in a change of 0.92 eV, against a bar of 0.35 and 1.76 for predicting no change", "least_change_taken_as_resolved": "0.95 eV"}, "conduction offset": {"bar": "missed, with a mean error in a change of 0.70 eV, against a bar of 0.35 and 1.42 for predicting no change", "least_change_taken_as_resolved": "0.95 eV"}}}, "warnings": ["The 4f electrons of Tb are held in the core, as for a trivalent atom, by pslibrary's PAW files with an added f projector that was set by agreement with VASP.", "Only those faces of Bi₂In₄S₉ that have small cells were tried, so it may have one of lower energy.", "Nothing tests how far the two crystals would react in time, or whether this interface could be grown. Other faces, endings or oxygen contents can give very different values."], "caution": "Some of these results are doubtful; see the notes after them.", "substrate": {"formula": "KTbS2", "space_group": "R-3m", "lattice_lengths_A": [4.038, 4.038, 21.829], "face": "(0001)", "cells_in_the_ending": 2, "outer_planes_before_relaxing": "K, S₂ at 2.1 Å", "on_the_relaxed_bare_face": "each element's outermost atom lies at a depth of 0.0 Å for K, 1.8 Å for S and 3.3 Å for Tb", "hse06_gap_eV": 3.14, "r2scan_rvv10_gap_without_spin_orbit_coupling_eV": 2.6, "spin_orbit_coupling_included": true, "bare_ionisation_energy_eV": 2.39, "bare_electron_affinity_eV": -0.75}, "film": {"formula": "Bi2In4S9", "space_group": "P2_1/m", "lattice_lengths_A": [11.127, 3.925, 16.244], "face": "(101)", "cells_in_the_ending": 1, "outer_planes_before_relaxing": "Bi, S at 1.3 Å, S₃ at 1.9 Å, InS at 2.1 Å", "on_the_relaxed_bare_face": "each element's outermost atom lies at a depth of 0.0 Å for Bi, 1.1 Å for S and 2.3 Å for In", "note": "The lattice lengths are the unstrained crystal's, and the bare levels the strained film's.", "hse06_gap_eV": 2.3, "r2scan_rvv10_gap_without_spin_orbit_coupling_eV": 2.06, "spin_orbit_coupling_included": true, "bare_ionisation_energy_eV": 5.72, "bare_electron_affinity_eV": 3.41}, "fit": "1 cell of Bi₂In₄S₉(101) on 6 of KTbS₂(0001), with [010] along [11-20], in 84.7 Å² and 162 atoms; the film is strained by +3.0% and +2.9% in the plane and −2.5% along its normal", "values": {"valence_offset_eV": -0.93, "conduction_offset_eV": -1.77, "work_of_separation_J_per_m2": 0.75, "shortest_distance_across_A": 3.01, "interface_dipole_eV": 2.4, "alignment": "staggered (type II), with the lower conduction edge in Bi₂In₄S₉ and the higher valence edge in KTbS₂"}, "standard_errors": {}, "definitions": {"valence_offset_eV": "The film's valence edge less the substrate's.", "conduction_offset_eV": "The film's conduction edge less the substrate's.", "work_of_separation_J_per_m2": "The energy to part the interface into two relaxed slabs, with the film still strained.", "shortest_distance_across_A": "The shortest distance between an atom of the substrate and one of the film.", "interface_dipole_eV": "How far joining raises the film's levels against the substrate's, from where a common vacuum level puts them."}, "search": ["the learned potential PET-MAD, with D3's dispersion, relaxed 32 placings, and has a work of separation of 0.83 J/m² for this one", "KTbS₂(0001) is made neutral by a partly filled outer plane, and ends, before relaxing and in 2 cells of its face, in K, S₂ at 2.1 Å", "Bi₂In₄S₉ ends, before relaxing and in one cell of its face, in Bi, S at 1.3 Å, S₃ at 1.9 Å, InS at 2.1 Å", "the potential has no spin, and was given Y in place of Tb"], "other_endings": [], "bonding": "shortest distance across 3.01 Å (Bi–S, the film's atom first); contacts within 1.17 times their covalent radii and 0.7 Å of both atoms' shortest: S–K 8.3 per nm² at 3.01–3.43 Å, In–K 2.4 per nm² at 3.85–3.86 Å", "structure": {"cell_A": [[-2.019, 3.497, 0.0], [-18.172, -10.492, 0.0], [0.0, 0.0, 61.44]], "symbols": "K S S Tb Tb S S K K S S Tb Tb S S K K S S Tb Tb S S K K S S Tb Tb S S K K S S Tb Tb S S K K S S Tb Tb S S K K S S Tb Tb S S K K S S Tb Tb S S K K S S Tb Tb S S K Bi S S S S S In Bi In In S In S S S S S S In S In In Bi In S S S S S Bi Bi S S S S S In Bi In In S In S S S S S S In S In In Bi In S S S S S Bi Bi S S S S S In Bi In In S In S S S S S S In S In In Bi In S S S S S Bi", "substrate_atoms": 72, "positions_from_the_learned_potential_A": [[-4.07, -0.02, 6.57], [-6.05, -1.16, 8.44], [-2.03, -1.17, 8.4], [-2.0, 1.17, 9.87], [-4.06, -2.34, 9.92], [-4.02, 0.01, 11.38], [-0.02, -0.01, 11.38], [-2.02, -1.17, 13.51], [-6.06, -1.17, 13.51], [-4.04, -2.33, 15.66], [-2.02, 1.17, 15.66], [-6.06, -3.5, 17.15], [-4.04, 0.0, 17.15], [-2.02, -1.17, 18.64], [-6.06, -1.17, 18.64], [-2.02, 1.17, 20.79], [-4.04, -2.33, 20.79], [-4.02, 0.01, 23.03], [-5.98, -3.45, 22.94], [-6.11, -1.2, 24.56], [-2.1, -1.21, 24.53], [-1.97, 1.19, 26.06], [-4.03, -2.32, 26.03], [-4.67, -0.36, 28.62], [-10.12, -3.51, 6.57], [-12.11, -4.66, 8.44], [-8.09, -4.67, 8.4], [-8.06, -2.32, 9.87], [-10.12, -5.84, 9.92], [-10.08, -3.49, 11.38], [-6.07, -3.51, 11.38], [-8.08, -4.66, 13.51], [-12.11, -4.66, 13.51], [-10.1, -5.83, 15.66], [-8.08, -2.33, 15.66], [-12.11, -6.99, 17.15], [-10.1, -3.5, 17.15], [-8.08, -4.66, 18.64], [-12.11, -4.66, 18.64], [-8.08, -2.33, 20.79], [-10.1, -5.83, 20.79], [-10.08, -3.49, 22.8], [-12.13, -7.0, 22.77], [-12.1, -4.65, 24.29], [-10.07, -1.15, 24.34], [-8.14, -2.37, 25.82], [-10.12, -5.84, 25.7], [-10.31, -3.61, 27.74], [-16.18, -7.01, 6.57], [-18.17, -8.15, 8.44], [-14.14, -8.17, 8.4], [-14.12, -5.82, 9.87], [-16.18, -9.34, 9.92], [-16.14, -6.98, 11.38], [-12.13, -7.0, 11.38], [-14.13, -8.16, 13.51], [-18.17, -8.16, 13.51], [-16.15, -9.33, 15.66], [-14.13, -5.83, 15.66], [-18.17, -10.49, 17.15], [-16.15, -6.99, 17.15], [-14.13, -8.16, 18.64], [-18.17, -8.16, 18.64], [-14.13, -5.83, 20.79], [-16.15, -9.33, 20.79], [-16.22, -7.03, 22.85], [-0.06, -0.03, 22.97], [-18.18, -8.16, 24.38], [-16.1, -4.63, 24.3], [-14.11, -5.82, 25.66], [-16.16, -9.32, 25.86], [-15.93, -6.86, 27.69], [-4.78, -0.43, 54.87], [-6.85, 0.7, 53.77], [-16.57, -4.9, 53.37], [-8.59, -4.96, 53.25], [-3.17, 0.49, 53.23], [-12.41, -4.83, 53.18], [-14.48, -6.03, 52.6], [-8.43, -2.53, 51.98], [-10.48, -6.05, 51.99], [-3.06, -1.77, 51.64], [-18.09, -8.12, 51.79], [-17.82, -5.63, 51.13], [-5.27, -0.71, 50.86], [-10.13, -3.52, 50.38], [-15.29, -6.5, 50.3], [-3.41, 2.69, 50.04], [-8.6, -0.3, 50.06], [-11.41, -6.58, 49.74], [-19.04, -8.67, 49.5], [-18.73, -6.16, 48.76], [-13.51, -5.46, 48.78], [-6.22, -1.23, 48.61], [-8.35, -4.81, 48.49], [-4.16, 2.25, 47.61], [-4.29, -2.46, 47.41], [-13.68, -7.87, 47.42], [-8.13, -2.36, 47.27], [-1.95, 1.2, 47.09], [-12.12, -4.69, 46.72], [-16.58, -7.19, 46.46], [-14.2, -3.57, 45.42], [-16.65, -9.58, 45.17], [-8.65, -4.97, 44.79], [-2.47, -1.42, 44.61], [-15.09, -6.39, 44.46], [-6.31, -1.31, 44.48], [-8.46, -2.53, 44.27], [-2.26, 1.04, 43.39], [-6.4, 0.96, 43.28], [-15.26, -8.81, 43.1], [-12.05, -4.61, 43.12], [-9.67, -5.56, 42.38], [-17.4, -7.71, 42.2], [-4.04, 0.02, 41.83], [-9.18, -2.96, 41.83], [-13.57, -7.83, 41.42], [-2.56, 3.18, 41.42], [-5.35, -3.08, 41.05], [-13.08, -5.23, 40.86], [-12.71, -2.69, 40.13], [-7.49, -1.99, 40.15], [-18.37, -8.25, 39.97], [-2.33, -1.33, 39.85], [-16.31, -4.76, 38.98], [-16.44, -9.47, 38.78], [-7.66, -4.4, 38.79], [-2.11, 1.12, 38.64], [-14.1, -5.82, 38.46], [-6.1, -1.21, 38.08], [-10.57, -3.72, 37.83], [-8.18, -0.1, 36.79], [-10.63, -6.1, 36.54], [-2.63, -1.5, 36.16], [-14.63, -8.43, 35.98], [-9.07, -2.91, 35.83], [-18.46, -8.33, 35.85], [-2.44, 0.94, 35.64], [-14.41, -5.98, 34.76], [-18.56, -6.06, 34.65], [-9.24, -5.33, 34.47], [-6.04, -1.13, 34.49], [-3.64, -2.08, 33.73], [-11.12, -4.08, 33.27], [-16.16, -6.99, 33.16], [-3.16, 0.52, 33.18], [-7.38, -4.25, 33.03], [-12.6, -7.27, 32.82], [-17.49, -10.09, 32.38], [-6.95, -1.66, 32.19], [-4.67, -2.68, 31.39], [-1.51, 1.47, 31.4], [-12.39, -4.81, 31.28], [-14.42, -8.32, 31.34], [-8.32, -4.79, 30.85], [-10.36, -5.97, 30.06], [-1.53, -0.87, 29.97], [-14.24, -5.88, 30.0], [-8.3, -2.44, 29.95], [-18.1, -8.11, 29.41], [-18.13, -10.46, 28.06]], "relaxed_positions_A": [[-4.07, -0.02, 6.57], [-6.05, -1.16, 8.44], [-2.03, -1.17, 8.4], [-2.0, 1.17, 9.87], [-4.06, -2.34, 9.92], [-4.02, 0.01, 11.38], [-0.02, -0.01, 11.38], [-2.02, -1.17, 13.51], [-6.06, -1.17, 13.51], [-4.04, -2.33, 15.66], [-2.02, 1.17, 15.66], [-6.06, -3.5, 17.15], [-4.04, 0.0, 17.15], [-2.02, -1.17, 18.64], [-6.06, -1.17, 18.64], [-2.02, 1.17, 20.79], [-4.04, -2.33, 20.79], [-4.01, 0.02, 23.08], [-5.98, -3.45, 22.98], [-6.11, -1.2, 24.6], [-2.1, -1.21, 24.56], [-1.97, 1.2, 26.15], [-4.03, -2.32, 26.08], [-4.55, -0.3, 28.54], [-10.12, -3.51, 6.57], [-12.11, -4.66, 8.44], [-8.09, -4.67, 8.4], [-8.06, -2.32, 9.87], [-10.12, -5.84, 9.92], [-10.08, -3.49, 11.38], [-6.07, -3.51, 11.38], [-8.08, -4.66, 13.51], [-12.11, -4.66, 13.51], [-10.1, -5.83, 15.66], [-8.08, -2.33, 15.66], [-12.11, -6.99, 17.15], [-10.1, -3.5, 17.15], [-8.08, -4.66, 18.64], [-12.11, -4.66, 18.64], [-8.08, -2.33, 20.79], [-10.1, -5.83, 20.79], [-10.07, -3.48, 22.83], [-12.13, -7.0, 22.8], [-12.09, -4.65, 24.3], [-10.07, -1.15, 24.37], [-8.15, -2.37, 25.88], [-10.12, -5.84, 25.74], [-10.31, -3.62, 27.74], [-16.18, -7.01, 6.57], [-18.17, -8.15, 8.44], [-14.14, -8.17, 8.4], [-14.12, -5.82, 9.87], [-16.18, -9.34, 9.92], [-16.14, -6.98, 11.38], [-12.13, -7.0, 11.38], [-14.13, -8.16, 13.51], [-18.17, -8.16, 13.51], [-16.15, -9.33, 15.66], [-14.13, -5.83, 15.66], [-18.17, -10.49, 17.15], [-16.15, -6.99, 17.15], [-14.13, -8.16, 18.64], [-18.17, -8.16, 18.64], [-14.13, -5.83, 20.79], [-16.15, -9.33, 20.79], [-16.22, -7.03, 22.9], [-0.06, -0.03, 23.02], [-18.18, -8.16, 24.4], [-16.08, -4.62, 24.31], [-14.11, -5.81, 25.71], [-16.18, -9.34, 25.94], [-15.9, -6.85, 27.71], [-4.79, -0.44, 54.89], [-6.86, 0.69, 53.78], [-16.58, -4.91, 53.38], [-8.6, -4.97, 53.26], [-3.18, 0.48, 53.24], [-12.42, -4.84, 53.19], [-14.49, -6.04, 52.61], [-8.44, -2.54, 51.99], [-10.49, -6.06, 52.0], [-3.07, -1.78, 51.66], [-18.1, -8.13, 51.8], [-17.83, -5.64, 51.14], [-5.29, -0.72, 50.87], [-10.14, -3.53, 50.39], [-15.3, -6.51, 50.31], [-3.42, 2.68, 50.05], [-8.61, -0.31, 50.07], [-11.42, -6.59, 49.75], [-19.05, -8.68, 49.51], [-18.74, -6.17, 48.77], [-13.52, -5.47, 48.79], [-6.23, -1.24, 48.62], [-8.36, -4.82, 48.5], [-4.17, 2.24, 47.62], [-4.3, -2.47, 47.42], [-13.69, -7.88, 47.43], [-8.14, -2.37, 47.28], [-1.96, 1.19, 47.1], [-12.13, -4.7, 46.73], [-16.6, -7.2, 46.48], [-14.21, -3.58, 45.43], [-16.66, -9.59, 45.18], [-8.66, -4.98, 44.8], [-2.48, -1.43, 44.62], [-15.1, -6.4, 44.47], [-6.32, -1.32, 44.49], [-8.47, -2.54, 44.29], [-2.27, 1.03, 43.4], [-6.41, 0.95, 43.29], [-15.27, -8.82, 43.11], [-12.07, -4.62, 43.13], [-9.68, -5.57, 42.4], [-17.41, -7.72, 42.21], [-4.05, 0.01, 41.84], [-9.19, -2.97, 41.84], [-13.58, -7.84, 41.43], [-2.58, 3.17, 41.43], [-5.36, -3.09, 41.06], [-13.09, -5.24, 40.87], [-12.73, -2.7, 40.14], [-7.5, -2.0, 40.16], [-18.38, -8.26, 39.99], [-2.34, -1.34, 39.86], [-16.32, -4.77, 38.99], [-16.45, -9.48, 38.79], [-7.68, -4.41, 38.8], [-2.12, 1.11, 38.65], [-14.11, -5.83, 38.47], [-6.11, -1.22, 38.09], [-10.58, -3.73, 37.84], [-8.19, -0.11, 36.8], [-10.64, -6.11, 36.55], [-2.64, -1.51, 36.17], [-14.64, -8.44, 35.99], [-9.08, -2.92, 35.84], [-18.48, -8.34, 35.86], [-2.45, 0.93, 35.65], [-14.42, -5.99, 34.77], [-18.57, -6.07, 34.66], [-9.25, -5.34, 34.48], [-6.05, -1.14, 34.5], [-3.62, -2.08, 33.72], [-11.25, -4.16, 33.41], [-16.17, -7.0, 33.2], [-3.15, 0.52, 33.19], [-7.43, -4.28, 33.03], [-12.65, -7.3, 32.83], [-17.5, -10.1, 32.42], [-6.95, -1.66, 32.19], [-4.68, -2.69, 31.41], [-1.49, 1.48, 31.35], [-12.39, -4.81, 31.32], [-14.47, -8.35, 31.35], [-8.31, -4.78, 30.82], [-10.36, -5.97, 30.12], [-1.5, -0.86, 29.99], [-14.25, -5.89, 30.04], [-8.28, -2.43, 29.94], [-18.05, -8.08, 29.44], [-18.07, -10.43, 28.01]], "largest_force_eV_per_A": 0.024}, "notes_on_the_results": {"known_limit": "Where our DFT code holds a lanthanide's 4f shell in the core, it uses pslibrary's PAW files with an added f projector. That projector was set by agreement with VASP, so a repeat in VASP isn't wholly independent. Bi₂In₄S₉'s gap here, which adds spin–orbit shifts from r²SCAN in VASP to HSE06's edges at a set of k-points, is probably wider than HSE06's own. ", "warnings": ["KTbS₂'s bare levels, and so the dipole, are those of its partly filled plane, and may be far from a real surface's. So may the line-up, where the crystals hardly bond.", "The slab of Bi₂In₄S₉ carries a field, by which its levels are put 0.13 eV lower at the interface than in its middle. The values are less sure for that.", "Alone, the slab of Bi₂In₄S₉ has states deep in its gap, as a face that isn't fully reconstructed does. Its bare levels, the dipole and the work may therefore be far from a real surface's, and so may the line-up where the crystals hardly bond."]}, "run_times": ["structure search with the learned potential PET-MAD and D3 (162 atoms): 281 s on 16 vCPUs (AMD EPYC).", "r²SCAN+rVV10 potentials and edges of a bulk crystal in our DFT code, 2 runs (4 to 30 atoms): 4 to 28 s each on 16 vCPUs (AMD EPYC).", "HSE06 band edges of a bulk crystal in our DFT code (4 atoms): 38 s on 16 vCPUs (Intel Xeon).", "HSE06 band edges of a bulk crystal in our DFT code (30 atoms): 12 s on 60 vCPUs (AMD EPYC).", "r²SCAN+rVV10 relaxation of a slab in our DFT code, 3 runs (72 to 162 atoms): 117 to 716 s each on 16 vCPUs (AMD EPYC).", "r²SCAN+rVV10 single point of a slab in our DFT code, 3 runs (72 to 162 atoms): 67 to 471 s each on 16 vCPUs (AMD EPYC, Intel Xeon)."]}